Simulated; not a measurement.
{"formula": "Ta6Mo2Rh", "space_group": "C2/m", "property": "plasma frequency and Fermi velocity", "method": {"name": "r²SCAN", "program": "The DFT code and BoltzTraP2 26.3.1", "known_error": "In our tests on 28 metals, its plasma frequencies missed the measured ones by 13% in the median and were mostly too high, most of all in the magnets Fe and FeSn, at 1.7 and 2.6 times the measured."}, "notes": ["BoltzTraP2 interpolated the bands from 2806 irreducible k-points. The sums over the Fermi surface are at 300 K, without spin–orbit coupling. The plasma frequency is Drude's, unscreened. All electrons are taken to have one mean free path λ, which isn't calculated. Correlations that make electrons heavier are left out."], "values": {"plasma_frequency_eV": 4.27, "rms_fermi_velocity_1e5_m_per_s": 5.61, "resistivity_times_mean_free_path_1e-16_ohm_m2": 16.2, "lowest_plasma_frequency_eV": 3.66, "highest_plasma_frequency_eV": 4.94, "resistivity_times_mean_free_path_along_best_axis_1e-16_ohm_m2": 13.0, "resistivity_times_mean_free_path_along_worst_axis_1e-16_ohm_m2": 21.5}, "structure": {"cell": {"a": 13.395, "b": 4.532, "c": 5.433, "beta": 112.78}, "sites": [["Ta", "4i", 0.1148, 0, 0.5504], ["Ta", "4i", 0.2225, 0, 0.1235], ["Ta", "4i", 0.4469, 0, 0.2173], ["Mo", "4i", 0.3358, 0, 0.6708], ["Rh", "2a", 0, 0, 0]], "relaxed_in": "r²SCAN", "starting_structure": "a guess, made by putting other elements into another crystal's structure, and relaxing or resizing it with learned potentials"}, "ground_state": {"method": "r²SCAN", "program": "dft", "energy_above_hull_meV_per_atom": 0, "magnetic_order": "none"}, "notes_on_the_results": {"notes": ["The plasma frequency is 4.94 eV at 22° from [101], 4.12 along b and 3.66 at 23° from c, with a root mean square of 4.27. On their own k-mesh, these sums have 0.37 states per eV and atom at the Fermi level.", "The resistivity times λ is 13.0 × 10⁻¹⁶ Ω m² at 25° from [101], 16.3 along b and 21.5 at 24° from [10−1], with a harmonic mean of 16.2."]}, "run_times": {"this_property": ["r²SCAN single point with band energies, 8 runs (9 atoms, 315 k-points): from 10 s (bands at 138 k-points) to 26 s (bands at 1,403 k-points) on 16 vCPUs (AMD EPYC), summing to 2.6 min.", "BoltzTraP2, band interpolation and Boltzmann transport, 4 runs (9 atoms): from 5 s (6 bands, 138 irreducible k-points) to 37 s (7 bands, 2,806 irreducible k-points) on 4 vCPUs (Intel Xeon), summing to 58 s.", "Together these used 46 vCPU-minutes."]}}